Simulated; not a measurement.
{"series": "Pairs of an interstitial H with a defect on a site of N in β-Si3N4, at the charge -2", "what_changes": "the partner", "about": "These values are gathered from the members' own records, and the series may have further members that aren't given here. A pair of members is compared in the methods that have both. The methods disagree on it if two put it in opposite orders, each by more than any stated margin, and it's otherwise too close to tell if one is within that margin. Signs are counted likewise. A percentage is null where the mean size is within the margin. Agreement between methods doesn't show that they're right.", "quantities": [{"quantity": "the relaxation volume with the Fermi level tied to the valence band's edge, in Å³", "methods_and_checks": ["Plane-wave PAW DFT, from supercells' stresses, with each method on its own lattice. Against measurements, and as a share of their mean size, HSE06 missed the volumes of 12 dopants in Si, Ge, GaAs and diamond by 20% on average, the pressure shifts of 16 levels in Si, Ge, GaAs and InP by 19%, and the traceless dipoles of 6 defects in Si and diamond by 26%, with every clear sign right. Most of those levels' shifts are largely the band's own. No other host was checked, and so no oxide or nitride."], "members": [{"member": "C on a site of N", "note": "In the search this pair lay above its separated parts at every Fermi level, so it isn't bound, and would last only while they can't move.", "HSE06": 7.9, "DD-r²SCAN": 7.8, "r²SCAN": 8.1}, {"member": "Si on a site of N", "note": "In the search this pair lay above its separated parts at every Fermi level, so it isn't bound, and would last only while they can't move.", "HSE06": 12.1, "DD-r²SCAN": 12.4, "r²SCAN": 12.7}], "agreement": {"margin": 0.7, "all methods": {"on_each_member's_sign": {"agree": 2, "disagree": 0}, "on_each_pair's_order": {"agree": 1, "disagree": 0}}, "DD-r²SCAN against HSE06": {"on_each_member's_sign": {"agree": 2, "disagree": 0}, "on_each_pair's_order": {"agree": 1, "disagree": 0}, "mean_difference": 0.1, "mean_absolute_difference_as_percent_of_the_mean_size": 2.0, "mean_absolute_difference_in_changes_between_members_as_percent_of_their_mean_size": 9.5}, "r²SCAN against HSE06": {"on_each_member's_sign": {"agree": 2, "disagree": 0}, "on_each_pair's_order": {"agree": 1, "disagree": 0}, "mean_difference": 0.4, "mean_absolute_difference_as_percent_of_the_mean_size": 4.0, "mean_absolute_difference_in_changes_between_members_as_percent_of_their_mean_size": 9.5}}}]}